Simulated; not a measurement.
{"property": "how strain changes a hop's barrier", "host": "zinc-blende AlAs", "formula": "AlAs", "defect": "an interstitial K", "symbol": "K_i", "charges": [1], "method": "Plane-wave PAW DFT, as the runs below name it.", "no_result": "The saddle search stopped at step 9 on a point that it couldn't confirm as either a saddle or a minimum.", "run_times": ["r²SCAN relaxation and search for lower states of the perfect supercell, in the DFT code (256 atoms): 180 s on 32 vCPUs (AMD EPYC).", "r²SCAN relaxation and search for lower states, in the DFT code (257 atoms): 322 s on 32 vCPUs (AMD EPYC 9755).", "r²SCAN relaxations and searches for lower states under strain of the perfect supercell, in the DFT code, 3 runs (256 atoms): 497 to 918 s each on 32 vCPUs (AMD EPYC).", "r²SCAN relaxations and searches for lower states under strain, in the DFT code (257 atoms): 1,886 s on 32 vCPUs (Intel Xeon 6975P-C).", "r²SCAN saddle search and search for lower states, in the DFT code, 2 runs: 1,667 to 2,171 s each on 32 vCPUs (AMD EPYC 9755)."]}